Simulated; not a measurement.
{"series": "Adsorption of the compounds MCl4 on a free monolayer of MoS₂", "what_changes": "the central atom M", "about": "These values are gathered from the members' own records, and the series may have further members that aren't given here. A pair of members is compared in the methods that have both. The methods disagree on it if two put it in opposite orders, each by more than any stated margin, and it's otherwise too close to tell if one is within that margin. Signs are counted likewise. A percentage is null where the mean size is within the margin. Agreement between methods doesn't show that they're right.", "quantities": [{"quantity": "adsorption energy, in eV", "methods_and_checks": ["Plane-wave PAW DFT, with one adsorbate in a periodic slab's cell. A learned potential proposed the poses, r²SCAN+rVV10 relaxed the best, and the other functionals took its lowest structure, which they relaxed again on metals and left as it was elsewhere, so another form may be lower in them. Each value is for the lowest structure found in which the adsorbate stays whole, counted from the clean slab and the free adsorbate, and is negative for binding. A member that reacted in every start, or in effect in its lowest structure, is missing. Reactions weren't searched for and no barrier was calculated, so a member with no remark on a lower product may be only metastable too. Members can also differ in their cell, as each one's coverage shows, and unlike surfaces in their slab's thickness and in how fully they're ended."], "members": [{"member": "SiCl4", "note": "0.7 per nm²; no bond to the surface; its class is unchecked against measurements", "r²SCAN+rVV10": -0.38, "rev-vdW-DF2": -0.37, "RPBE-D3": -0.42, "HSE06-D3": -0.62, "ωB97M-V": -0.47}, {"member": "TiCl4", "note": "0.7 per nm²; no bond to the surface; its class is unchecked against measurements", "r²SCAN+rVV10": -0.41, "rev-vdW-DF2": -0.4, "RPBE-D3": -0.48, "HSE06-D3": -0.71, "ωB97M-V": -0.51}, {"member": "GeCl4", "note": "0.7 per nm²; no bond to the surface; its class is unchecked against measurements", "r²SCAN+rVV10": -0.39, "rev-vdW-DF2": -0.38, "RPBE-D3": -0.44, "HSE06-D3": -0.64, "ωB97M-V": -0.49}, {"member": "ZrCl4", "note": "0.7 per nm²; no bond to the surface; its class is unchecked against measurements", "r²SCAN+rVV10": -0.44, "rev-vdW-DF2": -0.42, "RPBE-D3": -0.49, "HSE06-D3": -0.77, "ωB97M-V": -0.55}, {"member": "SnCl4", "note": "0.7 per nm²; no bond to the surface; its class is unchecked against measurements", "r²SCAN+rVV10": -0.42, "rev-vdW-DF2": -0.41, "RPBE-D3": -0.47, "HSE06-D3": -0.7, "ωB97M-V": -0.52}, {"member": "HfCl4", "note": "0.7 per nm²; no bond to the surface; its class is unchecked against measurements", "r²SCAN+rVV10": -0.44, "rev-vdW-DF2": -0.42, "RPBE-D3": -0.49, "HSE06-D3": -0.76, "ωB97M-V": -0.54}], "agreement": {"margin": 0.05, "all methods": {"on_each_member's_sign": {"agree": 6, "disagree": 0}, "on_each_pair's_order": {"agree": 0, "disagree": 0, "too_close_to_tell": 15}}, "rev-vdW-DF2 against r²SCAN+rVV10": {"on_each_member's_sign": {"agree": 6, "disagree": 0}, "on_each_pair's_order": {"agree": 0, "disagree": 0, "too_close_to_tell": 15}, "mean_difference": 0.0133, "mean_absolute_difference_as_percent_of_the_mean_size": 3.2, "mean_absolute_difference_in_changes_between_members_as_percent_of_their_mean_size": null}, "RPBE-D3 against r²SCAN+rVV10": {"on_each_member's_sign": {"agree": 6, "disagree": 0}, "on_each_pair's_order": {"agree": 2, "disagree": 0, "too_close_to_tell": 13}, "mean_difference": -0.0517, "mean_absolute_difference_as_percent_of_the_mean_size": 12.5, "mean_absolute_difference_in_changes_between_members_as_percent_of_their_mean_size": null}, "HSE06-D3 against r²SCAN+rVV10": {"on_each_member's_sign": {"agree": 6, "disagree": 0}, "on_each_pair's_order": {"agree": 2, "disagree": 0, "too_close_to_tell": 13}, "mean_difference": -0.287, "mean_absolute_difference_as_percent_of_the_mean_size": 69.4, "mean_absolute_difference_in_changes_between_members_as_percent_of_their_mean_size": null}, "ωB97M-V against r²SCAN+rVV10": {"on_each_member's_sign": {"agree": 6, "disagree": 0}, "on_each_pair's_order": {"agree": 2, "disagree": 0, "too_close_to_tell": 13}, "mean_difference": -0.1, "mean_absolute_difference_as_percent_of_the_mean_size": 24.2, "mean_absolute_difference_in_changes_between_members_as_percent_of_their_mean_size": null}}}]}